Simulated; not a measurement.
{"series": "Thermal ALD from Ir(C2H4)2(acac) and O2", "what_changes": "the film or its face", "about": "These values are gathered from the members' own records, and the series may have further members that aren't given here. A pair of members is compared in the methods that have both. The methods disagree on it if two put it in opposite orders, each by more than any stated margin, and it's otherwise too close to tell if one is within that margin. Signs are counted likewise. A percentage is null where the mean size is within the margin. Agreement between methods doesn't show that they're right.", "quantities": [{"quantity": "the lowest temperature at which the film grows, limited or not, in K", "methods_and_checks": ["Our own mean-field simulations of thermal ALD on one face of the film, every 25 °C from 50 to 650 °C, with rate constants from plane-wave DFT: rev-vdW-DF2's structures and vibrations, and each functional's single points. Doses are 10 Pa of the precursor for 2 s and 100 Pa of each co-reactant for 10 s. optB88-vdW is close kin to rev-vdW-DF2, and RPBE has no dispersion, which can give a molecule a false barrier to landing. The model has only the film's own surface and buries free carbon only where a quantity says so, so it can miss the decomposition that ends a real window. It assumes that by-products never return, so that an uphill cycle can run, that a dose of Si or B limits itself, and that just one layer of a compound film can react in a cycle, and mixes freely. It also assumes that H and a co-reactant's own species don't crowd the precursor's, though in DFT's layers they do. Many windows rest on that, so a note gives rev-vdW-DF2's value with shared crowding where it differs. Each cycle has its own list of steps, whose choice can change a carbon-bearing precursor's growth hundreds of times, and decide whether there is any. A full layer can jam, since a step's products need their whole size in it, which can give a false lack of growth. Growth can be very sensitive to those sizes: making one residue 7% smaller cut one cycle's a hundredfold, and giving fragments that differ only in H their own sizes, in place of one, moved some onsets by over 200 K, in several functionals alike. Growth counts as the film's where it's near its composition, the precursor doesn't go on depositing with its residues, and no one foreign solid stays favoured, with over one atom a nm² of its foreign elements on the face, through all the doses (in unlimited growth, the precursor's) of the last cycle, or of most of the last ones where they swing. One usually is after some dose, so a real film may be impure. Growth doesn't count as self-limited where a longer dose of the precursor, or of a co-reactant with Al or Zn, was found to raise the deposit steeply, to several layers. All four functionals put every checked deposition from a halide, a carbonyl or RuO4 too far uphill, by about half of its enthalpy's mean size, so a lack of growth, or etching, may be false even where they agree. This model missed our pass mark against published processes (70% of each outcome right, and temperatures within 50 K, better than guessing their median and 75% in order). So did an earlier version, whose cases guided its changes. It ran at its own doses, on flat faces, and is fitted to no case, but wasn't built blind to any. Growth counted, self-limited or not, at any temperature that the paper tried, unless one foreign solid stayed favoured. The figures are rev-vdW-DF2's. Its new cases are too few for a pass. Of 6 processes that grew the metal, it grew it in 3, but all of those are just old cases with one more dose. In 6 that grew an oxide or a nitride, it grew no metal, but nothing else either. For 7 precursors, its temperatures of decomposition were a mean 219 K from the published ones (42% of the absolute temperature; +162 K with its sign), or 120 K (23%; +40 K) if their carbon can become graphite, against 85 K for guessing their median. Many of the published ones are only upper bounds, and one is disputed. On the old cases, which are no test of the changes, it grew the metal in 19 of the 24 that did (RPBE in 4, and rev-vdW-DF2 in 2 if every adsorbate crowds every other), and wrongly in 3 of the 11 that didn't. It was off by 78 K (16%; +58 K) in 18 lowest reported temperatures of growth, against 47 K for guessing, and by 267 K (50%; +255 K) in 8 of decomposition, or 126 K (24%; +37 K) with graphite, against 86 K. Temperatures outside 50 to 650 °C count as those ends, and without graphite 9 of the 15 precursors didn't decompose below 650 °C. Most of the processes that grew the metal burn the ligands of Ru, Rh or Ir, and none confirms the model's growth from a chloride, or of a silicide or an aluminide. The model also missed our pass mark on published processes for Co, Cu, Ni, Pt, W and four nitrides, with no silicide or aluminide among them. They were listed beforehand, but the model was then changed after runs on closely related cycles, and a few weren't calculated. In rev-vdW-DF2 it grew the metal in 13 of 15 that did (7 if every adsorbate crowds every other, and 4 in RPBE), though two of those were only a Cu precursor's own decomposition. The count stayed at 13 until more of nitrogen's steps were added, which made it 14, but that came after these results had been seen, so the gain is no test. It grew the metal in just 2 of 12 more that had been set aside as poorer tests. It grew a conducting nitride in 2 of 10 that did, and only from 450 °C. Of 28 that gave an oxide, another nitride or nothing, it wrongly grew the conductor in 11 (4 with that crowding), and nothing in 14. With O₂ or O₃ as the only co-reactant, all 12 processes of Co, Cu, Ni and W really gave oxides, but it gave the metal in 7. It was off by a mean 122 K (23% of the absolute temperature; +89 K with its sign) in 11 lowest reported temperatures of growth, most of all on the nitrides, against 79 K for guessing their median. In 11 temperatures of decomposition, many only bounds and none on Cu or Ni, it was off by 264 K (51%; +264 K), or 135 K (26%; +84 K) with graphite, against 66 K. Those figures count as 650 °C the 2 that didn't grow below that, and the 7 that didn't decompose (1 with graphite)."], "members": [{"member": "Ir(100)", "note": "None up to 923 K in RPBE. Perhaps lower in rev-vdW-DF2. With shared crowding, 523 K. At 200 °C rev-vdW-DF2 favours solid C after Ir(C2H4)2(acac), by 1.00 eV an atom; and IrO2 after O2, by 0.51 eV an atom. The model keeps such atoms on top, for another dose to remove, so a real film may be less pure, or that solid. As the precursor lands, a ligand already lets go of much of its hold on the metal, so its binding includes that, and its first barriers aren't those of the whole molecule. Whether a search finds such a form is partly chance, and can make similar precursors' binding differ by over 2 eV. The precursor's carbon has no sink in the model's main runs, so any that stays shuts the face, and limits the growth by assumption. A lack of deposition by the precursor alone, or a window's upper end, is therefore no sign that it's stable. In the other limit, if its carbon can also become graphite with no barrier, which may be too easy, the precursor alone first goes on depositing at 175 °C in rev-vdW-DF2. Only bare C atoms and chains become graphite, so any other fragments can jam the face, and delay that by over 100 K. IrO2 or IrO3 leaves as fast as its vapour pressure in the model allows at 325 to 650 °C in rev-vdW-DF2; 500 to 650 °C in r²SCAN+rVV10; 350 to 650 °C in optB88-vdW. That rate is an upper bound, and the pressure can be several powers of ten off, so any etching, onset or end of growth there is unsure. Up to 400 °C the film is etched as IrO3 in only some functionals (400 °C in rev-vdW-DF2; 50 to 400 °C in RPBE), so that may be their error. At 50 °C that gas's vapour pressure is about 1e-21 Pa in rev-vdW-DF2, 1e-30 Pa in r²SCAN+rVV10, 1e-22 Pa in optB88-vdW and 1e2 Pa in RPBE.", "rev-vdW-DF2": 323.0, "r²SCAN+rVV10": 373.0, "optB88-vdW": 348.0}, {"member": "Ir(111)", "note": "None up to 923 K in RPBE. With shared crowding, none. The cycles already deposit from 423 K in rev-vdW-DF2 (solid C), 398 K in r²SCAN+rVV10 (solid C) and 448 K in optB88-vdW (solid IrO2), and only the favouring of that solid keeps this from counting. How much of it would form wasn't calculated. At 275 °C rev-vdW-DF2 favours solid C after Ir(C2H4)2(acac), by 0.99 eV an atom; and IrO2 after O2, by 0.44 eV an atom. The model keeps such atoms on top, for another dose to remove, so a real film may be less pure, or that solid. The precursor's carbon has no sink in the model's main runs, so any that stays shuts the face, and limits the growth by assumption. A lack of deposition by the precursor alone, or a window's upper end, is therefore no sign that it's stable. In the other limit, if its carbon can also become graphite with no barrier, which may be too easy, the precursor alone first goes on depositing at 150 °C in rev-vdW-DF2. Only bare C atoms and chains become graphite, so any other fragments can jam the face, and delay that by over 100 K. IrO2 or IrO3 leaves as fast as its vapour pressure in the model allows at 325 to 650 °C in rev-vdW-DF2; 500 to 650 °C in r²SCAN+rVV10; 325 to 650 °C in optB88-vdW. That rate is an upper bound, and the pressure can be several powers of ten off, so any etching, onset or end of growth there is unsure. Up to 400 °C the film is etched as IrO3 in only some functionals (400 °C in rev-vdW-DF2; 50 to 400 °C in RPBE), so that may be their error. At 50 °C that gas's vapour pressure is about 1e-21 Pa in rev-vdW-DF2, 1e-30 Pa in r²SCAN+rVV10, 1e-22 Pa in optB88-vdW and 1e2 Pa in RPBE.", "rev-vdW-DF2": 473.0, "r²SCAN+rVV10": 523.0, "optB88-vdW": 523.0}, {"member": "Ir(211)", "note": "None up to 923 K in RPBE. With shared crowding, 623 K. The cycles already deposit from 448 K in r²SCAN+rVV10 (solid C), and only the favouring of that solid keeps this from counting. How much of it would form wasn't calculated. At 300 °C rev-vdW-DF2 favours solid C after Ir(C2H4)2(acac), by 1.05 eV an atom; and IrO2 after O2, by 0.42 eV an atom. The model keeps such atoms on top, for another dose to remove, so a real film may be less pure, or that solid. In the model all sites are alike, and each fragment and top has the best place that was found, so on this face every site can act as the step's edge, and the terraces have no paths of their own. The precursor's carbon has no sink in the model's main runs, so any that stays shuts the face, and limits the growth by assumption. A lack of deposition by the precursor alone, or a window's upper end, is therefore no sign that it's stable. In the other limit, if its carbon can also become graphite with no barrier, which may be too easy, the precursor alone first goes on depositing at 200 °C in rev-vdW-DF2. Only bare C atoms and chains become graphite, so any other fragments can jam the face, and delay that by over 100 K. IrO2 or IrO3 leaves as fast as its vapour pressure in the model allows at 325 to 650 °C in rev-vdW-DF2; 500 to 650 °C in r²SCAN+rVV10; 325 to 650 °C in optB88-vdW. That rate is an upper bound, and the pressure can be several powers of ten off, so any etching, onset or end of growth there is unsure. Up to 400 °C the film is etched as IrO3 in only some functionals (400 °C in rev-vdW-DF2; 100 to 400 °C in RPBE), so that may be their error. At 100 °C that gas's vapour pressure is about 1e-16 Pa in rev-vdW-DF2, 1e-25 Pa in r²SCAN+rVV10, 1e-17 Pa in optB88-vdW and 1e3 Pa in RPBE. In rev-vdW-DF2 at 125 to 475 °C the cycles leave over 1.5 units of adsorbed oxide on each nm². It's crowded by its footprint, a rough rule on which the growth can depend strongly.", "rev-vdW-DF2": 473.0, "r²SCAN+rVV10": 498.0, "optB88-vdW": 498.0}], "agreement": {"margin": 25.0, "all methods": {"on_each_member's_sign": {"agree": 3, "disagree": 0}, "on_each_pair's_order": {"agree": 2, "disagree": 0, "too_close_to_tell": 1}}, "r²SCAN+rVV10 against rev-vdW-DF2": {"on_each_member's_sign": {"agree": 3, "disagree": 0}, "on_each_pair's_order": {"agree": 2, "disagree": 0, "too_close_to_tell": 1}, "mean_difference": 41.7, "mean_absolute_difference_as_percent_of_the_mean_size": 9.9, "mean_absolute_difference_in_changes_between_members_as_percent_of_their_mean_size": 16.7}, "optB88-vdW against rev-vdW-DF2": {"on_each_member's_sign": {"agree": 3, "disagree": 0}, "on_each_pair's_order": {"agree": 2, "disagree": 0, "too_close_to_tell": 1}, "mean_difference": 33.3, "mean_absolute_difference_as_percent_of_the_mean_size": 7.9, "mean_absolute_difference_in_changes_between_members_as_percent_of_their_mean_size": 16.7}}}, {"quantity": "the lowest temperature at which one dose of the precursor by itself leaves a C atom a nm² in broken ligands, in K", "methods_and_checks": ["Our own mean-field simulations of thermal ALD on one face of the film, every 25 °C from 50 to 650 °C, with rate constants from plane-wave DFT: rev-vdW-DF2's structures and vibrations, and each functional's single points. Doses are 10 Pa of the precursor for 2 s and 100 Pa of each co-reactant for 10 s. optB88-vdW is close kin to rev-vdW-DF2, and RPBE has no dispersion, which can give a molecule a false barrier to landing. The model has only the film's own surface and buries free carbon only where a quantity says so, so it can miss the decomposition that ends a real window. It assumes that by-products never return, so that an uphill cycle can run, that a dose of Si or B limits itself, and that just one layer of a compound film can react in a cycle, and mixes freely. It also assumes that H and a co-reactant's own species don't crowd the precursor's, though in DFT's layers they do. Many windows rest on that, so a note gives rev-vdW-DF2's value with shared crowding where it differs. Each cycle has its own list of steps, whose choice can change a carbon-bearing precursor's growth hundreds of times, and decide whether there is any. A full layer can jam, since a step's products need their whole size in it, which can give a false lack of growth. Growth can be very sensitive to those sizes: making one residue 7% smaller cut one cycle's a hundredfold, and giving fragments that differ only in H their own sizes, in place of one, moved some onsets by over 200 K, in several functionals alike. Growth counts as the film's where it's near its composition, the precursor doesn't go on depositing with its residues, and no one foreign solid stays favoured, with over one atom a nm² of its foreign elements on the face, through all the doses (in unlimited growth, the precursor's) of the last cycle, or of most of the last ones where they swing. One usually is after some dose, so a real film may be impure. Growth doesn't count as self-limited where a longer dose of the precursor, or of a co-reactant with Al or Zn, was found to raise the deposit steeply, to several layers. All four functionals put every checked deposition from a halide, a carbonyl or RuO4 too far uphill, by about half of its enthalpy's mean size, so a lack of growth, or etching, may be false even where they agree. This model missed our pass mark against published processes (70% of each outcome right, and temperatures within 50 K, better than guessing their median and 75% in order). So did an earlier version, whose cases guided its changes. It ran at its own doses, on flat faces, and is fitted to no case, but wasn't built blind to any. Growth counted, self-limited or not, at any temperature that the paper tried, unless one foreign solid stayed favoured. The figures are rev-vdW-DF2's. Its new cases are too few for a pass. Of 6 processes that grew the metal, it grew it in 3, but all of those are just old cases with one more dose. In 6 that grew an oxide or a nitride, it grew no metal, but nothing else either. For 7 precursors, its temperatures of decomposition were a mean 219 K from the published ones (42% of the absolute temperature; +162 K with its sign), or 120 K (23%; +40 K) if their carbon can become graphite, against 85 K for guessing their median. Many of the published ones are only upper bounds, and one is disputed. On the old cases, which are no test of the changes, it grew the metal in 19 of the 24 that did (RPBE in 4, and rev-vdW-DF2 in 2 if every adsorbate crowds every other), and wrongly in 3 of the 11 that didn't. It was off by 78 K (16%; +58 K) in 18 lowest reported temperatures of growth, against 47 K for guessing, and by 267 K (50%; +255 K) in 8 of decomposition, or 126 K (24%; +37 K) with graphite, against 86 K. Temperatures outside 50 to 650 °C count as those ends, and without graphite 9 of the 15 precursors didn't decompose below 650 °C. Most of the processes that grew the metal burn the ligands of Ru, Rh or Ir, and none confirms the model's growth from a chloride, or of a silicide or an aluminide. The model also missed our pass mark on published processes for Co, Cu, Ni, Pt, W and four nitrides, with no silicide or aluminide among them. They were listed beforehand, but the model was then changed after runs on closely related cycles, and a few weren't calculated. In rev-vdW-DF2 it grew the metal in 13 of 15 that did (7 if every adsorbate crowds every other, and 4 in RPBE), though two of those were only a Cu precursor's own decomposition. The count stayed at 13 until more of nitrogen's steps were added, which made it 14, but that came after these results had been seen, so the gain is no test. It grew the metal in just 2 of 12 more that had been set aside as poorer tests. It grew a conducting nitride in 2 of 10 that did, and only from 450 °C. Of 28 that gave an oxide, another nitride or nothing, it wrongly grew the conductor in 11 (4 with that crowding), and nothing in 14. With O₂ or O₃ as the only co-reactant, all 12 processes of Co, Cu, Ni and W really gave oxides, but it gave the metal in 7. It was off by a mean 122 K (23% of the absolute temperature; +89 K with its sign) in 11 lowest reported temperatures of growth, most of all on the nitrides, against 79 K for guessing their median. In 11 temperatures of decomposition, many only bounds and none on Cu or Ni, it was off by 264 K (51%; +264 K), or 135 K (26%; +84 K) with graphite, against 66 K. Those figures count as 650 °C the 2 that didn't grow below that, and the 7 that didn't decompose (1 with graphite)."], "members": [{"member": "Ir(100)", "note": "Perhaps lower in rev-vdW-DF2, r²SCAN+rVV10, optB88-vdW and RPBE. As the precursor lands, a ligand already lets go of much of its hold on the metal, so its binding includes that, and its first barriers aren't those of the whole molecule. Whether a search finds such a form is partly chance, and can make similar precursors' binding differ by over 2 eV. The precursor's carbon has no sink in the model's main runs, so any that stays shuts the face, and limits the growth by assumption. A lack of deposition by the precursor alone, or a window's upper end, is therefore no sign that it's stable. In the other limit, if its carbon can also become graphite with no barrier, which may be too easy, the precursor alone first goes on depositing at 175 °C in rev-vdW-DF2. Only bare C atoms and chains become graphite, so any other fragments can jam the face, and delay that by over 100 K.", "rev-vdW-DF2": 323.0, "r²SCAN+rVV10": 323.0, "optB88-vdW": 323.0, "RPBE": 323.0}, {"member": "Ir(111)", "note": "None up to 923 K in RPBE. Perhaps lower in rev-vdW-DF2, r²SCAN+rVV10 and optB88-vdW. The precursor's carbon has no sink in the model's main runs, so any that stays shuts the face, and limits the growth by assumption. A lack of deposition by the precursor alone, or a window's upper end, is therefore no sign that it's stable. In the other limit, if its carbon can also become graphite with no barrier, which may be too easy, the precursor alone first goes on depositing at 150 °C in rev-vdW-DF2. Only bare C atoms and chains become graphite, so any other fragments can jam the face, and delay that by over 100 K.", "rev-vdW-DF2": 323.0, "r²SCAN+rVV10": 323.0, "optB88-vdW": 323.0}, {"member": "Ir(211)", "note": "Perhaps lower in rev-vdW-DF2, r²SCAN+rVV10, optB88-vdW and RPBE. In the model all sites are alike, and each fragment and top has the best place that was found, so on this face every site can act as the step's edge, and the terraces have no paths of their own. The precursor's carbon has no sink in the model's main runs, so any that stays shuts the face, and limits the growth by assumption. A lack of deposition by the precursor alone, or a window's upper end, is therefore no sign that it's stable. In the other limit, if its carbon can also become graphite with no barrier, which may be too easy, the precursor alone first goes on depositing at 200 °C in rev-vdW-DF2. Only bare C atoms and chains become graphite, so any other fragments can jam the face, and delay that by over 100 K.", "rev-vdW-DF2": 323.0, "r²SCAN+rVV10": 323.0, "optB88-vdW": 323.0, "RPBE": 323.0}], "agreement": {"margin": 25.0, "all methods but RPBE": {"on_each_member's_sign": {"agree": 3, "disagree": 0}, "on_each_pair's_order": {"agree": 0, "disagree": 0, "too_close_to_tell": 3}}, "all methods": {"on_each_member's_sign": {"agree": 3, "disagree": 0}, "on_each_pair's_order": {"agree": 0, "disagree": 0, "too_close_to_tell": 3}}, "r²SCAN+rVV10 against rev-vdW-DF2": {"on_each_member's_sign": {"agree": 3, "disagree": 0}, "on_each_pair's_order": {"agree": 0, "disagree": 0, "too_close_to_tell": 3}, "mean_difference": 0.0, "mean_absolute_difference_as_percent_of_the_mean_size": 0.0, "mean_absolute_difference_in_changes_between_members_as_percent_of_their_mean_size": null}, "optB88-vdW against rev-vdW-DF2": {"on_each_member's_sign": {"agree": 3, "disagree": 0}, "on_each_pair's_order": {"agree": 0, "disagree": 0, "too_close_to_tell": 3}, "mean_difference": 0.0, "mean_absolute_difference_as_percent_of_the_mean_size": 0.0, "mean_absolute_difference_in_changes_between_members_as_percent_of_their_mean_size": null}, "RPBE against rev-vdW-DF2": {"on_each_member's_sign": {"agree": 2, "disagree": 0}, "on_each_pair's_order": {"agree": 0, "disagree": 0, "too_close_to_tell": 1}, "mean_difference": 0.0, "mean_absolute_difference_as_percent_of_the_mean_size": 0.0, "mean_absolute_difference_in_changes_between_members_as_percent_of_their_mean_size": null}}}, {"quantity": "the lowest temperature at which the precursor by itself goes on depositing if its carbon can also become graphite with no barrier, in K", "methods_and_checks": ["Our own mean-field simulations of thermal ALD on one face of the film, every 25 °C from 50 to 650 °C, with rate constants from plane-wave DFT: rev-vdW-DF2's structures and vibrations, and each functional's single points. Doses are 10 Pa of the precursor for 2 s and 100 Pa of each co-reactant for 10 s. optB88-vdW is close kin to rev-vdW-DF2, and RPBE has no dispersion, which can give a molecule a false barrier to landing. The model has only the film's own surface and buries free carbon only where a quantity says so, so it can miss the decomposition that ends a real window. It assumes that by-products never return, so that an uphill cycle can run, that a dose of Si or B limits itself, and that just one layer of a compound film can react in a cycle, and mixes freely. It also assumes that H and a co-reactant's own species don't crowd the precursor's, though in DFT's layers they do. Many windows rest on that, so a note gives rev-vdW-DF2's value with shared crowding where it differs. Each cycle has its own list of steps, whose choice can change a carbon-bearing precursor's growth hundreds of times, and decide whether there is any. A full layer can jam, since a step's products need their whole size in it, which can give a false lack of growth. Growth can be very sensitive to those sizes: making one residue 7% smaller cut one cycle's a hundredfold, and giving fragments that differ only in H their own sizes, in place of one, moved some onsets by over 200 K, in several functionals alike. Growth counts as the film's where it's near its composition, the precursor doesn't go on depositing with its residues, and no one foreign solid stays favoured, with over one atom a nm² of its foreign elements on the face, through all the doses (in unlimited growth, the precursor's) of the last cycle, or of most of the last ones where they swing. One usually is after some dose, so a real film may be impure. Growth doesn't count as self-limited where a longer dose of the precursor, or of a co-reactant with Al or Zn, was found to raise the deposit steeply, to several layers. All four functionals put every checked deposition from a halide, a carbonyl or RuO4 too far uphill, by about half of its enthalpy's mean size, so a lack of growth, or etching, may be false even where they agree. This model missed our pass mark against published processes (70% of each outcome right, and temperatures within 50 K, better than guessing their median and 75% in order). So did an earlier version, whose cases guided its changes. It ran at its own doses, on flat faces, and is fitted to no case, but wasn't built blind to any. Growth counted, self-limited or not, at any temperature that the paper tried, unless one foreign solid stayed favoured. The figures are rev-vdW-DF2's. Its new cases are too few for a pass. Of 6 processes that grew the metal, it grew it in 3, but all of those are just old cases with one more dose. In 6 that grew an oxide or a nitride, it grew no metal, but nothing else either. For 7 precursors, its temperatures of decomposition were a mean 219 K from the published ones (42% of the absolute temperature; +162 K with its sign), or 120 K (23%; +40 K) if their carbon can become graphite, against 85 K for guessing their median. Many of the published ones are only upper bounds, and one is disputed. On the old cases, which are no test of the changes, it grew the metal in 19 of the 24 that did (RPBE in 4, and rev-vdW-DF2 in 2 if every adsorbate crowds every other), and wrongly in 3 of the 11 that didn't. It was off by 78 K (16%; +58 K) in 18 lowest reported temperatures of growth, against 47 K for guessing, and by 267 K (50%; +255 K) in 8 of decomposition, or 126 K (24%; +37 K) with graphite, against 86 K. Temperatures outside 50 to 650 °C count as those ends, and without graphite 9 of the 15 precursors didn't decompose below 650 °C. Most of the processes that grew the metal burn the ligands of Ru, Rh or Ir, and none confirms the model's growth from a chloride, or of a silicide or an aluminide. The model also missed our pass mark on published processes for Co, Cu, Ni, Pt, W and four nitrides, with no silicide or aluminide among them. They were listed beforehand, but the model was then changed after runs on closely related cycles, and a few weren't calculated. In rev-vdW-DF2 it grew the metal in 13 of 15 that did (7 if every adsorbate crowds every other, and 4 in RPBE), though two of those were only a Cu precursor's own decomposition. The count stayed at 13 until more of nitrogen's steps were added, which made it 14, but that came after these results had been seen, so the gain is no test. It grew the metal in just 2 of 12 more that had been set aside as poorer tests. It grew a conducting nitride in 2 of 10 that did, and only from 450 °C. Of 28 that gave an oxide, another nitride or nothing, it wrongly grew the conductor in 11 (4 with that crowding), and nothing in 14. With O₂ or O₃ as the only co-reactant, all 12 processes of Co, Cu, Ni and W really gave oxides, but it gave the metal in 7. It was off by a mean 122 K (23% of the absolute temperature; +89 K with its sign) in 11 lowest reported temperatures of growth, most of all on the nitrides, against 79 K for guessing their median. In 11 temperatures of decomposition, many only bounds and none on Cu or Ni, it was off by 264 K (51%; +264 K), or 135 K (26%; +84 K) with graphite, against 66 K. Those figures count as 650 °C the 2 that didn't grow below that, and the 7 that didn't decompose (1 with graphite)."], "members": [{"member": "Ir(100)", "note": "No temperature can be given in RPBE. With shared crowding, 473 K. As the precursor lands, a ligand already lets go of much of its hold on the metal, so its binding includes that, and its first barriers aren't those of the whole molecule. Whether a search finds such a form is partly chance, and can make similar precursors' binding differ by over 2 eV. The precursor's carbon has no sink in the model's main runs, so any that stays shuts the face, and limits the growth by assumption. A lack of deposition by the precursor alone, or a window's upper end, is therefore no sign that it's stable. In the other limit, if its carbon can also become graphite with no barrier, which may be too easy, the precursor alone first goes on depositing at 175 °C in rev-vdW-DF2. Only bare C atoms and chains become graphite, so any other fragments can jam the face, and delay that by over 100 K.", "rev-vdW-DF2": 448.0, "r²SCAN+rVV10": 448.0, "optB88-vdW": 448.0}, {"member": "Ir(111)", "note": "No temperature can be given in RPBE. With shared crowding, 448 K. The precursor's carbon has no sink in the model's main runs, so any that stays shuts the face, and limits the growth by assumption. A lack of deposition by the precursor alone, or a window's upper end, is therefore no sign that it's stable. In the other limit, if its carbon can also become graphite with no barrier, which may be too easy, the precursor alone first goes on depositing at 150 °C in rev-vdW-DF2. Only bare C atoms and chains become graphite, so any other fragments can jam the face, and delay that by over 100 K.", "rev-vdW-DF2": 423.0, "r²SCAN+rVV10": 473.0, "optB88-vdW": 423.0}, {"member": "Ir(211)", "note": "In the model all sites are alike, and each fragment and top has the best place that was found, so on this face every site can act as the step's edge, and the terraces have no paths of their own. The precursor's carbon has no sink in the model's main runs, so any that stays shuts the face, and limits the growth by assumption. A lack of deposition by the precursor alone, or a window's upper end, is therefore no sign that it's stable. In the other limit, if its carbon can also become graphite with no barrier, which may be too easy, the precursor alone first goes on depositing at 200 °C in rev-vdW-DF2. Only bare C atoms and chains become graphite, so any other fragments can jam the face, and delay that by over 100 K.", "rev-vdW-DF2": 473.0, "r²SCAN+rVV10": 498.0, "optB88-vdW": 498.0, "RPBE": 573.0}], "agreement": {"margin": 25.0, "all methods but RPBE": {"on_each_member's_sign": {"agree": 3, "disagree": 0}, "on_each_pair's_order": {"agree": 0, "disagree": 0, "too_close_to_tell": 3}}, "all methods": {"on_each_member's_sign": {"agree": 3, "disagree": 0}, "on_each_pair's_order": {"agree": 0, "disagree": 0, "too_close_to_tell": 3}}, "r²SCAN+rVV10 against rev-vdW-DF2": {"on_each_member's_sign": {"agree": 3, "disagree": 0}, "on_each_pair's_order": {"agree": 0, "disagree": 0, "too_close_to_tell": 3}, "mean_difference": 25.0, "mean_absolute_difference_as_percent_of_the_mean_size": 5.6, "mean_absolute_difference_in_changes_between_members_as_percent_of_their_mean_size": 100.0}, "optB88-vdW against rev-vdW-DF2": {"on_each_member's_sign": {"agree": 3, "disagree": 0}, "on_each_pair's_order": {"agree": 1, "disagree": 0, "too_close_to_tell": 2}, "mean_difference": 8.33, "mean_absolute_difference_as_percent_of_the_mean_size": 1.9, "mean_absolute_difference_in_changes_between_members_as_percent_of_their_mean_size": 50.0}}}, {"quantity": "the width of the film's window of self-limited growth up to 400 °C, in K (25 for each temperature in it)", "methods_and_checks": ["Our own mean-field simulations of thermal ALD on one face of the film, every 25 °C from 50 to 650 °C, with rate constants from plane-wave DFT: rev-vdW-DF2's structures and vibrations, and each functional's single points. Doses are 10 Pa of the precursor for 2 s and 100 Pa of each co-reactant for 10 s. optB88-vdW is close kin to rev-vdW-DF2, and RPBE has no dispersion, which can give a molecule a false barrier to landing. The model has only the film's own surface and buries free carbon only where a quantity says so, so it can miss the decomposition that ends a real window. It assumes that by-products never return, so that an uphill cycle can run, that a dose of Si or B limits itself, and that just one layer of a compound film can react in a cycle, and mixes freely. It also assumes that H and a co-reactant's own species don't crowd the precursor's, though in DFT's layers they do. Many windows rest on that, so a note gives rev-vdW-DF2's value with shared crowding where it differs. Each cycle has its own list of steps, whose choice can change a carbon-bearing precursor's growth hundreds of times, and decide whether there is any. A full layer can jam, since a step's products need their whole size in it, which can give a false lack of growth. Growth can be very sensitive to those sizes: making one residue 7% smaller cut one cycle's a hundredfold, and giving fragments that differ only in H their own sizes, in place of one, moved some onsets by over 200 K, in several functionals alike. Growth counts as the film's where it's near its composition, the precursor doesn't go on depositing with its residues, and no one foreign solid stays favoured, with over one atom a nm² of its foreign elements on the face, through all the doses (in unlimited growth, the precursor's) of the last cycle, or of most of the last ones where they swing. One usually is after some dose, so a real film may be impure. Growth doesn't count as self-limited where a longer dose of the precursor, or of a co-reactant with Al or Zn, was found to raise the deposit steeply, to several layers. All four functionals put every checked deposition from a halide, a carbonyl or RuO4 too far uphill, by about half of its enthalpy's mean size, so a lack of growth, or etching, may be false even where they agree. This model missed our pass mark against published processes (70% of each outcome right, and temperatures within 50 K, better than guessing their median and 75% in order). So did an earlier version, whose cases guided its changes. It ran at its own doses, on flat faces, and is fitted to no case, but wasn't built blind to any. Growth counted, self-limited or not, at any temperature that the paper tried, unless one foreign solid stayed favoured. The figures are rev-vdW-DF2's. Its new cases are too few for a pass. Of 6 processes that grew the metal, it grew it in 3, but all of those are just old cases with one more dose. In 6 that grew an oxide or a nitride, it grew no metal, but nothing else either. For 7 precursors, its temperatures of decomposition were a mean 219 K from the published ones (42% of the absolute temperature; +162 K with its sign), or 120 K (23%; +40 K) if their carbon can become graphite, against 85 K for guessing their median. Many of the published ones are only upper bounds, and one is disputed. On the old cases, which are no test of the changes, it grew the metal in 19 of the 24 that did (RPBE in 4, and rev-vdW-DF2 in 2 if every adsorbate crowds every other), and wrongly in 3 of the 11 that didn't. It was off by 78 K (16%; +58 K) in 18 lowest reported temperatures of growth, against 47 K for guessing, and by 267 K (50%; +255 K) in 8 of decomposition, or 126 K (24%; +37 K) with graphite, against 86 K. Temperatures outside 50 to 650 °C count as those ends, and without graphite 9 of the 15 precursors didn't decompose below 650 °C. Most of the processes that grew the metal burn the ligands of Ru, Rh or Ir, and none confirms the model's growth from a chloride, or of a silicide or an aluminide. The model also missed our pass mark on published processes for Co, Cu, Ni, Pt, W and four nitrides, with no silicide or aluminide among them. They were listed beforehand, but the model was then changed after runs on closely related cycles, and a few weren't calculated. In rev-vdW-DF2 it grew the metal in 13 of 15 that did (7 if every adsorbate crowds every other, and 4 in RPBE), though two of those were only a Cu precursor's own decomposition. The count stayed at 13 until more of nitrogen's steps were added, which made it 14, but that came after these results had been seen, so the gain is no test. It grew the metal in just 2 of 12 more that had been set aside as poorer tests. It grew a conducting nitride in 2 of 10 that did, and only from 450 °C. Of 28 that gave an oxide, another nitride or nothing, it wrongly grew the conductor in 11 (4 with that crowding), and nothing in 14. With O₂ or O₃ as the only co-reactant, all 12 processes of Co, Cu, Ni and W really gave oxides, but it gave the metal in 7. It was off by a mean 122 K (23% of the absolute temperature; +89 K with its sign) in 11 lowest reported temperatures of growth, most of all on the nitrides, against 79 K for guessing their median. In 11 temperatures of decomposition, many only bounds and none on Cu or Ni, it was off by 264 K (51%; +264 K), or 135 K (26%; +84 K) with graphite, against 66 K. Those figures count as 650 °C the 2 that didn't grow below that, and the 7 that didn't decompose (1 with graphite)."], "members": [{"member": "Ir(100)", "note": "With shared crowding, 150 K. The precursor's own deposition leaves 125 K of rev-vdW-DF2's window if its carbon can also become graphite with no barrier. At 200 °C rev-vdW-DF2 favours solid C after Ir(C2H4)2(acac), by 1.00 eV an atom; and IrO2 after O2, by 0.51 eV an atom. The model keeps such atoms on top, for another dose to remove, so a real film may be less pure, or that solid. As the precursor lands, a ligand already lets go of much of its hold on the metal, so its binding includes that, and its first barriers aren't those of the whole molecule. Whether a search finds such a form is partly chance, and can make similar precursors' binding differ by over 2 eV. The precursor's carbon has no sink in the model's main runs, so any that stays shuts the face, and limits the growth by assumption. A lack of deposition by the precursor alone, or a window's upper end, is therefore no sign that it's stable. In the other limit, if its carbon can also become graphite with no barrier, which may be too easy, the precursor alone first goes on depositing at 175 °C in rev-vdW-DF2. Only bare C atoms and chains become graphite, so any other fragments can jam the face, and delay that by over 100 K. IrO2 or IrO3 leaves as fast as its vapour pressure in the model allows at 325 to 650 °C in rev-vdW-DF2; 500 to 650 °C in r²SCAN+rVV10; 350 to 650 °C in optB88-vdW. That rate is an upper bound, and the pressure can be several powers of ten off, so any etching, onset or end of growth there is unsure. Up to 400 °C the film is etched as IrO3 in only some functionals (400 °C in rev-vdW-DF2; 50 to 400 °C in RPBE), so that may be their error. At 50 °C that gas's vapour pressure is about 1e-21 Pa in rev-vdW-DF2, 1e-30 Pa in r²SCAN+rVV10, 1e-22 Pa in optB88-vdW and 1e2 Pa in RPBE.", "rev-vdW-DF2": 325.0, "r²SCAN+rVV10": 325.0, "optB88-vdW": 325.0, "RPBE": 0.0}, {"member": "Ir(111)", "note": "With shared crowding, 0 K. The precursor's own deposition leaves 0 K of rev-vdW-DF2's window if its carbon can also become graphite with no barrier. At 275 °C rev-vdW-DF2 favours solid C after Ir(C2H4)2(acac), by 0.99 eV an atom; and IrO2 after O2, by 0.44 eV an atom. The model keeps such atoms on top, for another dose to remove, so a real film may be less pure, or that solid. The precursor's carbon has no sink in the model's main runs, so any that stays shuts the face, and limits the growth by assumption. A lack of deposition by the precursor alone, or a window's upper end, is therefore no sign that it's stable. In the other limit, if its carbon can also become graphite with no barrier, which may be too easy, the precursor alone first goes on depositing at 150 °C in rev-vdW-DF2. Only bare C atoms and chains become graphite, so any other fragments can jam the face, and delay that by over 100 K. IrO2 or IrO3 leaves as fast as its vapour pressure in the model allows at 325 to 650 °C in rev-vdW-DF2; 500 to 650 °C in r²SCAN+rVV10; 325 to 650 °C in optB88-vdW. That rate is an upper bound, and the pressure can be several powers of ten off, so any etching, onset or end of growth there is unsure. Up to 400 °C the film is etched as IrO3 in only some functionals (400 °C in rev-vdW-DF2; 50 to 400 °C in RPBE), so that may be their error. At 50 °C that gas's vapour pressure is about 1e-21 Pa in rev-vdW-DF2, 1e-30 Pa in r²SCAN+rVV10, 1e-22 Pa in optB88-vdW and 1e2 Pa in RPBE.", "rev-vdW-DF2": 175.0, "r²SCAN+rVV10": 175.0, "optB88-vdW": 125.0, "RPBE": 0.0}, {"member": "Ir(211)", "note": "With shared crowding, 50 K. The precursor's own deposition leaves 0 K of rev-vdW-DF2's window if its carbon can also become graphite with no barrier. At 300 °C rev-vdW-DF2 favours solid C after Ir(C2H4)2(acac), by 1.05 eV an atom; and IrO2 after O2, by 0.42 eV an atom. The model keeps such atoms on top, for another dose to remove, so a real film may be less pure, or that solid. In the model all sites are alike, and each fragment and top has the best place that was found, so on this face every site can act as the step's edge, and the terraces have no paths of their own. The precursor's carbon has no sink in the model's main runs, so any that stays shuts the face, and limits the growth by assumption. A lack of deposition by the precursor alone, or a window's upper end, is therefore no sign that it's stable. In the other limit, if its carbon can also become graphite with no barrier, which may be too easy, the precursor alone first goes on depositing at 200 °C in rev-vdW-DF2. Only bare C atoms and chains become graphite, so any other fragments can jam the face, and delay that by over 100 K. IrO2 or IrO3 leaves as fast as its vapour pressure in the model allows at 325 to 650 °C in rev-vdW-DF2; 500 to 650 °C in r²SCAN+rVV10; 325 to 650 °C in optB88-vdW. That rate is an upper bound, and the pressure can be several powers of ten off, so any etching, onset or end of growth there is unsure. Up to 400 °C the film is etched as IrO3 in only some functionals (400 °C in rev-vdW-DF2; 100 to 400 °C in RPBE), so that may be their error. At 100 °C that gas's vapour pressure is about 1e-16 Pa in rev-vdW-DF2, 1e-25 Pa in r²SCAN+rVV10, 1e-17 Pa in optB88-vdW and 1e3 Pa in RPBE. In rev-vdW-DF2 at 125 to 475 °C the cycles leave over 1.5 units of adsorbed oxide on each nm². It's crowded by its footprint, a rough rule on which the growth can depend strongly.", "rev-vdW-DF2": 200.0, "r²SCAN+rVV10": 200.0, "optB88-vdW": 200.0, "RPBE": 0.0}], "agreement": {"margin": 25.0, "all methods but RPBE": {"on_each_member's_sign": {"agree": 3, "disagree": 0}, "on_each_pair's_order": {"agree": 2, "disagree": 0, "too_close_to_tell": 1}}, "all methods": {"on_each_member's_sign": {"agree": 0, "disagree": 0, "too_close_to_tell": 3}, "on_each_pair's_order": {"agree": 0, "disagree": 0, "too_close_to_tell": 3}}, "r²SCAN+rVV10 against rev-vdW-DF2": {"on_each_member's_sign": {"agree": 3, "disagree": 0}, "on_each_pair's_order": {"agree": 2, "disagree": 0, "too_close_to_tell": 1}, "mean_difference": 0.0, "mean_absolute_difference_as_percent_of_the_mean_size": 0.0, "mean_absolute_difference_in_changes_between_members_as_percent_of_their_mean_size": 0.0}, "optB88-vdW against rev-vdW-DF2": {"on_each_member's_sign": {"agree": 3, "disagree": 0}, "on_each_pair's_order": {"agree": 2, "disagree": 0, "too_close_to_tell": 1}, "mean_difference": -16.7, "mean_absolute_difference_as_percent_of_the_mean_size": 7.1, "mean_absolute_difference_in_changes_between_members_as_percent_of_their_mean_size": 33.3}, "RPBE against rev-vdW-DF2": {"on_each_member's_sign": {"agree": 0, "disagree": 0, "too_close_to_tell": 3}, "on_each_pair's_order": {"agree": 0, "disagree": 0, "too_close_to_tell": 3}, "mean_difference": -233.0, "mean_absolute_difference_as_percent_of_the_mean_size": 100.0, "mean_absolute_difference_in_changes_between_members_as_percent_of_their_mean_size": 100.0}}}]}